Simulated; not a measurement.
{"step": "SiCl3* → SiCl2* + Cl*", "face": "C49-TiSi₂(021)", "method": "r²SCAN+rVV10 single points in two plane-wave PAW programs, our DFT code and VASP 6.6.1 (at 600 eV, mostly on its GW or hard potentials, with real-space projectors and from a rough start in RPBE), on a saddle and the minima on its two sides, as rev-vdW-DF2 made them from a learned potential's path. They share the slab of 90 atoms, the k-mesh and the smearing. Both values are without spin, so that they can be compared. rev-vdW-DF2 found no moment at the saddle, though r²SCAN may have a lower, magnetic state. The minima needn't be the lowest states of the reactants and products, and a star marks what is adsorbed. This tests the programs, and says nothing of the functional's own error.", "bonded": {"before": "Si to 1 Ti", "top": "Cl to 1 Si; Si to 1 Si and 1 Ti", "after": "Cl to 1 Si; Si to 1 Si and 1 Ti"}, "top_above_the_minimum_before_it_eV": {"our DFT code": 0.036, "VASP": 0.042, "difference": "0.006 eV, of values near zero"}, "top_above_the_minimum_after_it_eV": {"our DFT code": 0.311, "VASP": 0.325, "difference": "0.014 eV, 4.4% of their mean size"}, "run_times": ["r²SCAN+rVV10 single point on a slab in our DFT code, with a search for lower electronic states, 3 runs (94 atoms): 126 to 193 s each on 16 vCPUs (AMD EPYC, Intel Xeon)."]}